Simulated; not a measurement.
{"series": "Guests on sites of N at the prismatic stacking fault on (1 1 -2 0), with a shift of 1/2[1 -1 0 1] in wurtzite AlN", "what_changes": "the guest", "about": "These values are gathered from the members' own records, and the series may have further members that aren't given here. A pair of members is compared in the methods that have both. The methods disagree on it if two put it in opposite orders, each by more than any stated margin, and it's otherwise too close to tell if one is within that margin. Signs are counted likewise. A percentage is null where the mean size is within the margin. Agreement between methods doesn't show that they're right.", "quantities": [{"quantity": "the segregation energy on the site nearest the fault's middle, in eV", "methods_and_checks": ["Each energy is against a site far from the fault, and is negative where the fault binds the guest. r²SCAN relaxed a member in the DFT code, with plane waves and PAW, and any other functional is a single point on that structure, scaled to its own volume but for HSE06 and TASK. No segregation energy has been checked against a measurement."], "members": [{"member": "a vacancy of N, at a charge of +1", "r2SCAN": -0.497, "HSE06": -0.464, "PBEsol": -0.446}, {"member": "C on a site of N, at a charge of −1", "r2SCAN": 0.061, "HSE06": 0.075, "PBEsol": 0.056}, {"member": "O on a site of N, at a charge of +1", "r2SCAN": -0.267, "HSE06": -0.27, "PBEsol": -0.26}, {"member": "Si on a site of N, at a charge of −1", "r2SCAN": -1.252, "HSE06": -1.206, "PBEsol": -1.259}, {"member": "P on a site of N, neutral", "r2SCAN": -0.561, "HSE06": -0.537, "PBEsol": -0.582}, {"member": "S on a site of N, at a charge of +1", "r2SCAN": -0.423, "HSE06": -0.409, "PBEsol": -0.44}, {"member": "Ge on a site of N, at a charge of −1", "r2SCAN": -1.25, "HSE06": -1.236, "PBEsol": -1.268}, {"member": "As on a site of N, neutral", "r2SCAN": -0.778, "HSE06": -0.762, "PBEsol": -0.811}, {"member": "Se on a site of N, at a charge of +1", "r2SCAN": -0.627, "HSE06": -0.606, "PBEsol": -0.648}, {"member": "Sn on a site of N, at a charge of −1", "r2SCAN": -1.973, "HSE06": -1.911, "PBEsol": -1.915}, {"member": "Sb on a site of N, neutral", "r2SCAN": -1.489, "HSE06": -1.436, "PBEsol": -1.476}, {"member": "Te on a site of N, at a charge of +1", "r2SCAN": -1.172, "HSE06": -1.126, "PBEsol": -1.175}, {"member": "Bi on a site of N, neutral", "r2SCAN": -1.714, "HSE06": -1.651, "PBEsol": -1.693}], "agreement": {"margin": 0.01, "all methods": {"on_each_member's_sign": {"agree": 13, "disagree": 0}, "on_each_pair's_order": {"agree": 76, "disagree": 0, "too_close_to_tell": 2}}, "HSE06 against r2SCAN": {"on_each_member's_sign": {"agree": 13, "disagree": 0}, "on_each_pair's_order": {"agree": 77, "disagree": 0, "too_close_to_tell": 1}, "mean_difference": 0.031, "mean_absolute_difference_as_percent_of_the_mean_size": 3.4, "mean_absolute_difference_in_changes_between_members_as_percent_of_their_mean_size": 3.4}, "PBEsol against r2SCAN": {"on_each_member's_sign": {"agree": 13, "disagree": 0}, "on_each_pair's_order": {"agree": 76, "disagree": 0, "too_close_to_tell": 2}, "mean_difference": 0.00192, "mean_absolute_difference_as_percent_of_the_mean_size": 2.3, "mean_absolute_difference_in_changes_between_members_as_percent_of_their_mean_size": 4.4}}}, {"quantity": "the segregation energy on the next site, 2.4 Å from the fault's middle, in eV", "methods_and_checks": ["Each energy is against a site far from the fault, and is negative where the fault binds the guest. r²SCAN relaxed a member in the DFT code, with plane waves and PAW, and any other functional is a single point on that structure, scaled to its own volume but for HSE06 and TASK. No segregation energy has been checked against a measurement."], "members": [{"member": "a vacancy of N, at a charge of +1", "r2SCAN": -0.013, "HSE06": -0.001, "PBEsol": -0.025}, {"member": "C on a site of N, at a charge of −1", "r2SCAN": -0.009, "HSE06": -0.004, "PBEsol": -0.004}, {"member": "O on a site of N, at a charge of +1", "r2SCAN": 0.056, "HSE06": 0.055, "PBEsol": 0.048}, {"member": "Si on a site of N, at a charge of −1", "r2SCAN": 0.135, "HSE06": 0.143, "PBEsol": 0.135}, {"member": "P on a site of N, neutral", "r2SCAN": 0.198, "HSE06": 0.2, "PBEsol": 0.19}, {"member": "S on a site of N, at a charge of +1", "r2SCAN": 0.285, "HSE06": 0.282, "PBEsol": 0.267}, {"member": "Ge on a site of N, at a charge of −1", "r2SCAN": 0.137, "HSE06": 0.147, "PBEsol": 0.138}, {"member": "As on a site of N, neutral", "r2SCAN": 0.213, "HSE06": 0.217, "PBEsol": 0.206}, {"member": "Se on a site of N, at a charge of +1", "r2SCAN": 0.318, "HSE06": 0.317, "PBEsol": 0.301}, {"member": "Sn on a site of N, at a charge of −1", "r2SCAN": 0.111, "HSE06": 0.133, "PBEsol": 0.119}, {"member": "Sb on a site of N, neutral", "r2SCAN": 0.206, "HSE06": 0.218, "PBEsol": 0.206}, {"member": "Te on a site of N, at a charge of +1", "r2SCAN": 0.321, "HSE06": 0.327, "PBEsol": 0.31}, {"member": "Bi on a site of N, neutral", "r2SCAN": 0.187, "HSE06": 0.205, "PBEsol": 0.189}], "agreement": {"margin": 0.01, "all methods": {"on_each_member's_sign": {"agree": 11, "disagree": 0, "too_close_to_tell": 2}, "on_each_pair's_order": {"agree": 71, "disagree": 0, "too_close_to_tell": 7}}, "HSE06 against r2SCAN": {"on_each_member's_sign": {"agree": 11, "disagree": 0, "too_close_to_tell": 2}, "on_each_pair's_order": {"agree": 71, "disagree": 0, "too_close_to_tell": 7}, "mean_difference": 0.00723, "mean_absolute_difference_as_percent_of_the_mean_size": 4.8, "mean_absolute_difference_in_changes_between_members_as_percent_of_their_mean_size": 6.8}, "PBEsol against r2SCAN": {"on_each_member's_sign": {"agree": 12, "disagree": 0, "too_close_to_tell": 1}, "on_each_pair's_order": {"agree": 72, "disagree": 0, "too_close_to_tell": 6}, "mean_difference": -0.005, "mean_absolute_difference_as_percent_of_the_mean_size": 4.4, "mean_absolute_difference_in_changes_between_members_as_percent_of_their_mean_size": 7.5}}}]}